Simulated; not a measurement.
{"material": "I4₁/a SrZnF₄(001) on Fm-3m MgS(100)", "family": "junctions of semiconductors and insulators", "design": {"substrate": "MgS", "film": "SrZnF4", "fit": 1}, "method": "One abrupt interface between two stoichiometric slabs in vacuum, at 0 K, with the film strained to the substrate. Indices are on the axes of each space group's standard setting. Each crystal was relaxed beforehand in r²SCAN+rVV10 in VASP. The learned potential PET-MAD ranked its faces and endings, and with D3 chose the arrangement, and but for magnetic metals and some other magnets set the film's thinning and inner displacements and each slab's far face, which DFT holds as they are. r²SCAN+rVV10 in our DFT code (PAW, 480 eV, dipole correction) relaxed up to 6 Å on each side of the interface, and the same atoms of each slab alone, for up to three pairs of endings. The values are those of the pair with the highest work of separation less the cost of its two cuts, which is the potential's less what the bare slabs gain in DFT. Band edges are those of the unstrained bulk crystals in HSE06, plus any spin–orbit shift from r²SCAN in VASP, lined up by the atoms' potentials in each slab's middle, and followed to the interface along any field there.", "check_against_measurements": {"summary": "The valence offsets were compared with published measurements on 103 pairs, whatever face was measured, and the conduction offsets on 40, many of them derived from measured gaps. They were 0.91 and 0.93 eV off (root mean square). Half of the valence offsets were within 0.38 eV, but 19 missed by over 1 eV, and the worst by 3.9 eV. Sorted afterwards, those with a face that is said to be made neutral by a partly filled plane, or with a warning of a field, did no better than predicting no change, and those with a gap of over 6 eV were about 1.2 eV off. The work and the dipole are unchecked. About a fifth of the library was added after this comparison: most of its magnets, ordered alloys and semimetals, every crystal of over 24 atoms, and those with Pr, Nd or a noble gas.", "properties": {"valence offset": {"bar": "missed, with a mean error in a change of 0.92 eV, against a bar of 0.35 and 1.76 for predicting no change", "least_change_taken_as_resolved": "0.95 eV"}, "conduction offset": {"bar": "missed, with a mean error in a change of 0.70 eV, against a bar of 0.35 and 1.42 for predicting no change", "least_change_taken_as_resolved": "0.95 eV"}}}, "known_limit": "Our DFT code often warns that a k-mesh, which is shifted off Γ, lacks the crystal's symmetry. For 107 bulk crystals with that warning, the HSE06 gaps were within 0.1 eV of VASP's. Its effect on the slabs is untested.", "warnings": ["Nothing tests how far the two crystals would react in time, or whether this interface could be grown. Other faces, endings or oxygen contents can give very different values."], "caution": "Some of these results are doubtful; see the notes after them.", "substrate": {"formula": "MgS", "space_group": "Fm-3m", "lattice_lengths_A": [5.18, 5.18, 5.18], "face": "(100)", "cells_in_the_ending": 1, "outer_planes_before_relaxing": "MgS, MgS at 2.6 Å", "on_the_relaxed_bare_face": "each element's outermost atom lies at a depth of 0.0 Å for S and 0.2 Å for Mg", "hse06_gap_eV": 3.83, "r2scan_rvv10_gap_without_spin_orbit_coupling_eV": 3.46, "spin_orbit_coupling_included": false, "bare_ionisation_energy_eV": 5.99, "bare_electron_affinity_eV": 2.16}, "film": {"formula": "SrZnF4", "space_group": "I4_1/a", "lattice_lengths_A": [5.427, 5.427, 11.55], "face": "(001)", "cells_in_the_ending": 1, "outer_planes_before_relaxing": "F₂, SrZn at 1.0 Å, F₂ at 2.0 Å, F₂ at 2.9 Å", "on_the_relaxed_bare_face": "each element's outermost atom lies at a depth of 0.0 Å for F, 1.0 Å for Sr and 1.1 Å for Zn", "note": "The lattice lengths are the unstrained crystal's, and the bare levels the strained film's.", "hse06_gap_eV": 7.66, "r2scan_rvv10_gap_without_spin_orbit_coupling_eV": 5.89, "spin_orbit_coupling_included": true, "bare_ionisation_energy_eV": 9.62, "bare_electron_affinity_eV": 1.97}, "fit": "1 cell of SrZnF₄(001) on 2 of MgS(100), with [010] along [001], in 26.8 Å² and 70 atoms; the film is strained by −4.5% and −4.5% in the plane and +4.9% along its normal", "values": {"valence_offset_eV": -2.9, "conduction_offset_eV": 0.92, "work_of_separation_J_per_m2": 1.3, "shortest_distance_across_A": 1.96, "interface_dipole_eV": 0.73, "alignment": "straddling (type I), with the lower conduction edge in MgS and the higher valence edge in MgS"}, "standard_errors": {}, "definitions": {"valence_offset_eV": "The film's valence edge less the substrate's.", "conduction_offset_eV": "The film's conduction edge less the substrate's.", "work_of_separation_J_per_m2": "The energy to part the interface into two relaxed slabs, with the film still strained.", "shortest_distance_across_A": "The shortest distance between an atom of the substrate and one of the film.", "interface_dipole_eV": "How far joining raises the film's levels against the substrate's, from where a common vacuum level puts them."}, "search": ["the learned potential PET-MAD, with D3's dispersion, relaxed 32 placings, and has a work of separation of 1.36 J/m² for this one", "MgS ends, before relaxing and in one cell of its face, in MgS, MgS at 2.6 Å", "SrZnF₄ ends, before relaxing and in one cell of its face, in F₂, SrZn at 1.0 Å, F₂ at 2.0 Å, F₂ at 2.9 Å"], "other_endings": [], "bonding": "shortest distance across 1.96 Å (F–Mg, the film's atom first); contacts within 1.17 times their covalent radii and 0.7 Å of both atoms' shortest: F–Mg 7.5 per nm² at 1.96–1.99 Å, Zn–S 3.7 per nm² at 2.51 Å, Sr–S 3.7 per nm² at 2.98 Å", "structure": {"cell_A": [[3.663, 3.663, 0.0], [-3.663, 3.663, 0.0], [0.0, 0.0, 51.2]], "symbols": "Mg S Mg S Mg S Mg S Mg S Mg S Mg S Mg S Mg S Mg S Mg S Mg S Mg S Mg S F F Sr Zn F F F F Sr Zn F F F F Sr Zn F F F F Sr Zn F F F F Sr Zn F F F F Sr Zn F F F F Sr Zn F F", "substrate_atoms": 28, "positions_from_the_learned_potential_A": [[3.66, 3.66, 7.0], [-1.83, 5.49, 6.82], [-1.83, 5.49, 9.43], [-0.0, 3.66, 9.51], [0.0, 0.0, 12.08], [1.83, 1.83, 12.08], [1.83, 1.83, 14.67], [-0.0, 3.66, 14.67], [0.0, 0.0, 17.26], [1.83, 1.83, 17.26], [1.83, 1.83, 19.84], [0.0, 7.32, 19.84], [3.64, 3.66, 22.43], [1.83, 1.84, 22.36], [-0.0, 3.66, 7.0], [1.83, 5.49, 6.82], [1.83, 5.49, 9.43], [-0.0, 7.32, 9.51], [0.0, 3.66, 12.08], [-1.83, 1.83, 12.08], [1.83, 5.49, 14.67], [3.66, 3.66, 14.67], [0.0, 3.66, 17.26], [1.83, 5.49, 17.26], [-1.83, 1.83, 19.86], [0.01, 3.67, 19.83], [0.03, 3.69, 22.39], [-1.81, 1.9, 22.55], [-2.33, 3.29, 44.37], [1.72, 2.78, 44.38], [1.56, 4.86, 43.32], [-2.11, 4.86, 43.38], [0.02, 1.51, 42.27], [-0.57, 4.53, 42.29], [-2.41, 2.67, 41.35], [1.86, 3.37, 41.35], [-0.28, 3.04, 40.3], [-0.27, 6.7, 40.28], [0.05, 0.91, 39.21], [-0.59, 5.16, 39.21], [1.26, 3.33, 38.35], [-1.8, 2.74, 38.35], [-2.11, 4.87, 37.26], [1.56, 4.87, 37.26], [0.02, 5.17, 36.18], [-0.57, 0.9, 36.18], [1.26, 2.74, 35.32], [-1.81, 3.34, 35.32], [-0.27, 6.7, 34.23], [-0.27, 3.04, 34.23], [0.03, 4.57, 33.15], [-0.57, 1.5, 33.14], [-2.41, 3.33, 32.29], [1.86, 2.74, 32.29], [1.56, 4.87, 31.2], [-2.11, 4.87, 31.21], [0.02, 1.51, 30.12], [-0.57, 4.57, 30.12], [-2.39, 2.66, 29.2], [1.9, 3.31, 29.29], [-0.24, 3.07, 28.2], [-0.28, 6.77, 28.13], [0.53, 0.96, 27.29], [-0.23, 5.18, 27.03], [1.75, 3.47, 26.48], [-1.47, 2.66, 26.02], [-1.85, 5.0, 25.3], [1.82, 4.8, 24.97], [0.18, 3.85, 24.34], [3.5, 3.73, 24.41]], "relaxed_positions_A": [[3.66, 3.66, 7.0], [-1.83, 5.49, 6.82], [-1.83, 5.49, 9.43], [-0.0, 3.66, 9.51], [0.0, 0.0, 12.08], [1.83, 1.83, 12.08], [1.83, 1.83, 14.67], [0.0, 3.66, 14.67], [0.0, 0.0, 17.26], [1.83, 1.83, 17.26], [1.83, 1.83, 19.84], [-0.0, 7.32, 19.85], [3.64, 3.65, 22.44], [1.82, 1.83, 22.37], [-0.0, 3.66, 7.0], [1.83, 5.49, 6.82], [1.83, 5.49, 9.43], [-0.0, 7.32, 9.51], [0.0, 3.66, 12.08], [-1.83, 1.83, 12.08], [1.83, 5.49, 14.67], [3.66, 3.66, 14.67], [0.0, 3.66, 17.26], [1.83, 5.49, 17.26], [-1.83, 1.83, 19.86], [0.0, 3.67, 19.84], [0.03, 3.68, 22.41], [-1.81, 1.89, 22.58], [-2.34, 3.29, 44.36], [1.71, 2.78, 44.37], [1.55, 4.87, 43.3], [-2.12, 4.87, 43.36], [0.01, 1.52, 42.26], [-0.58, 4.54, 42.28], [-2.42, 2.68, 41.33], [1.85, 3.37, 41.34], [-0.29, 3.04, 40.29], [-0.28, 6.7, 40.26], [0.04, 0.91, 39.2], [-0.6, 5.17, 39.2], [1.25, 3.34, 38.34], [-1.81, 2.74, 38.33], [-2.12, 4.87, 37.25], [1.55, 4.87, 37.25], [0.01, 5.17, 36.16], [-0.58, 0.91, 36.16], [1.25, 2.74, 35.31], [-1.82, 3.34, 35.3], [-0.28, 6.7, 34.22], [-0.28, 3.04, 34.22], [0.02, 4.57, 33.14], [-0.58, 1.51, 33.13], [-2.42, 3.34, 32.28], [1.85, 2.74, 32.28], [1.55, 4.87, 31.19], [-2.12, 4.87, 31.2], [0.01, 1.51, 30.11], [-0.58, 4.57, 30.11], [-2.4, 2.67, 29.21], [1.89, 3.31, 29.29], [-0.25, 3.07, 28.19], [-0.29, 6.77, 28.13], [0.55, 0.97, 27.3], [-0.22, 5.18, 27.03], [1.76, 3.48, 26.49], [-1.47, 2.66, 26.03], [-1.85, 5.0, 25.31], [1.82, 4.8, 24.97], [0.18, 3.84, 24.36], [3.5, 3.72, 24.42]], "largest_force_eV_per_A": 0.062}, "notes_on_the_results": {"warnings": ["In the slab of SrZnF₄, the elements' potentials have shifted from the bulk's by amounts that differ by 0.30 eV, and their mean places its edges.", "The joined cell has rearranged, moving an atom of F in SrZnF₄ by 1.4 Å, and another search could end elsewhere."]}, "run_times": ["structure search with the learned potential PET-MAD and D3 (70 atoms): 214 s on 16 vCPUs (AMD EPYC).", "r²SCAN+rVV10 potentials and edges of a bulk crystal in our DFT code, 2 runs (2 to 12 atoms): 3 to 11 s each on 16 vCPUs (AMD EPYC, Intel Xeon).", "HSE06 band edges of a bulk crystal in our DFT code, 2 runs (2 to 12 atoms): 4 to 19 s each on 16 vCPUs (AMD EPYC).", "r²SCAN+rVV10 relaxation of a slab in our DFT code, 3 runs (28 to 70 atoms): 36 to 96 s each on 16 vCPUs (AMD EPYC).", "r²SCAN+rVV10 single point of a slab in our DFT code, 3 runs (28 to 70 atoms): 14 to 37 s each on 16 vCPUs (AMD EPYC, Intel Xeon)."]}